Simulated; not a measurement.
{"material": "amorphous Si₆₂Al₃₈ oxynitride with 18% N", "family": "silicate, aluminate and oxynitride glasses", "design": {"Al": 38, "Mg": 0, "Sr": 0, "La": 0, "Y": 0, "Sc": 0, "Ta": 0, "Ti": 0, "nitrogen": 18}, "nominal_atomic_percent": {"Si": 23.3, "Al": 14.28, "O": 51.18, "N": 11.23}, "method": "One small cell of this glass, which a learned potential quenched from the melt. r²SCAN in the DFT code relaxed the atoms without spin, in a cell whose volume the potential had set, and HSE06 was run on the result. A gap lies between a cell's highest filled and lowest empty levels at Γ, so tail and defect states count. The formation energy is from the elements' crystals and O₂ and N₂ molecules, with no correction. The quench is many orders of magnitude faster than any real melt's, and the glass has no hydrogen or pores, so a deposited film may be denser or lighter. This composition may crystallise, unmix or lose nitrogen when it is really melted.", "check_against_measurements": "None of these values has been checked against measurements.", "atoms_in_the_cell": {"Al": 11, "N": 9, "O": 41, "Si": 19}, "shows_crystalline_order": false, "formation_energy_ev_per_atom": -2.565, "r2scan_gap_ev": 4.213, "hse06_gap_ev": 5.205, "relaxation": {"converged": true, "steps": 5, "energy_change_ev": -0.069, "largest_force_left_ev_per_angstrom": 0.054}, "structure_from_the_learned_potential": {"cubic_cell_side_angstrom": 10.111, "positions_angstrom": {"Al": [[1.892, 9.026, 2.522], [0.641, 7.943, 0.482], [2.788, 1.388, 0.534], [4.659, 0.19, 1.819], [6.171, 1.159, 4.154], [5.957, 5.618, 9.976], [3.723, 1.627, 7.363], [0.773, 6.259, 2.592], [0.045, 1.49, 4.415], [6.921, 0.69, 6.871], [8.377, 5.027, 8.084]], "N": [[6.672, 2.282, 2.678], [6.84, 6.777, 1.103], [8.378, 0.077, 7.949], [3.503, 8.648, 8.437], [8.915, 0.913, 3.148], [7.843, 8.361, 3.271], [9.106, 3.32, 4.253], [6.431, 8.545, 8.526], [2.537, 5.693, 7.525]], "O": [[4.292, 2.047, 1.344], [8.127, 3.795, 6.928], [0.139, 9.047, 2.029], [1.157, 9.483, 9.898], [6.797, 5.903, 8.164], [9.957, 5.567, 7.721], [8.02, 9.75, 0.746], [8.307, 5.103, 9.838], [9.841, 1.279, 6.086], [4.421, 6.248, 9.47], [1.007, 4.42, 2.552], [9.145, 3.197, 1.45], [5.662, 6.588, 3.579], [2.772, 1.046, 8.812], [5.835, 4.014, 0.524], [1.021, 9.469, 7.359], [4.762, 4.154, 2.945], [3.575, 3.275, 6.981], [7.217, 7.414, 5.992], [2.907, 10.088, 1.599], [9.695, 6.577, 1.373], [9.233, 8.962, 5.611], [8.871, 7.799, 9.565], [0.12, 6.005, 4.179], [1.43, 6.979, 9.377], [5.077, 0.037, 0.099], [1.435, 2.295, 0.961], [3.248, 0.695, 6.04], [1.73, 1.531, 3.993], [2.476, 9.187, 4.116], [6.738, 9.858, 5.274], [1.561, 4.126, 5.369], [1.902, 7.375, 1.939], [0.962, 4.498, 9.881], [6.846, 2.07, 5.606], [5.451, 8.898, 2.412], [4.464, 0.869, 3.743], [5.315, 0.731, 7.715], [6.633, 4.537, 4.814], [4.803, 7.033, 6.971], [4.001, 5.159, 5.181]], "Si": [[0.592, 3.609, 1.078], [5.416, 3.167, 1.812], [2.96, 0.559, 4.494], [8.716, 9.563, 2.28], [6.397, 7.616, 2.532], [6.339, 7.254, 7.355], [1.166, 5.604, 8.613], [8.372, 2.461, 2.684], [7.788, 8.571, 4.98], [5.251, 5.132, 4.149], [2.922, 4.566, 6.26], [3.67, 6.878, 8.184], [8.364, 6.515, 0.471], [5.0, 9.479, 8.79], [2.063, 9.564, 8.591], [0.402, 4.428, 4.278], [7.7, 3.507, 5.439], [7.927, 9.167, 9.281], [9.693, 9.982, 6.837]]}}, "structure_relaxed_by_dft": {"cubic_cell_side_angstrom": 10.111, "positions_angstrom": {"Al": [[1.911, 9.008, 2.532], [0.649, 7.935, 0.478], [2.775, 1.385, 0.545], [4.66, 0.193, 1.824], [6.182, 1.148, 4.149], [5.93, 5.632, 9.974], [3.719, 1.629, 7.364], [0.758, 6.271, 2.607], [0.046, 1.501, 4.434], [6.919, 0.675, 6.877], [8.383, 5.023, 8.093]], "N": [[6.669, 2.273, 2.659], [6.824, 6.779, 1.106], [8.375, 0.048, 7.941], [3.501, 8.646, 8.432], [8.925, 0.914, 3.149], [7.853, 8.363, 3.272], [9.104, 3.305, 4.255], [6.413, 8.541, 8.54], [2.543, 5.688, 7.523]], "O": [[4.291, 2.053, 1.341], [8.124, 3.789, 6.928], [0.145, 9.046, 2.034], [1.164, 9.478, 9.906], [6.812, 5.917, 8.158], [9.964, 5.548, 7.716], [8.015, 9.731, 0.748], [8.285, 5.092, 9.844], [9.829, 1.304, 6.103], [4.411, 6.264, 9.454], [0.984, 4.43, 2.56], [9.141, 3.198, 1.447], [5.668, 6.599, 3.588], [2.775, 1.036, 8.821], [5.83, 4.016, 0.502], [1.029, 9.485, 7.357], [4.78, 4.175, 2.923], [3.566, 3.276, 6.971], [7.251, 7.423, 6.007], [2.914, 10.091, 1.608], [9.682, 6.584, 1.376], [9.268, 8.984, 5.589], [8.866, 7.782, 9.551], [0.096, 6.012, 4.192], [1.437, 6.984, 9.37], [5.088, 0.038, 0.108], [1.42, 2.281, 0.981], [3.247, 0.689, 6.05], [1.726, 1.522, 4.008], [2.476, 9.178, 4.128], [6.757, 9.853, 5.275], [1.549, 4.131, 5.356], [1.9, 7.366, 1.925], [0.955, 4.499, 9.888], [6.837, 2.07, 5.607], [5.457, 8.914, 2.431], [4.469, 0.877, 3.745], [5.315, 0.741, 7.726], [6.631, 4.538, 4.813], [4.81, 7.036, 6.946], [4.002, 5.151, 5.168]], "Si": [[0.59, 3.605, 1.081], [5.411, 3.178, 1.793], [2.961, 0.557, 4.501], [8.726, 9.562, 2.273], [6.399, 7.627, 2.538], [6.341, 7.257, 7.351], [1.17, 5.611, 8.61], [8.372, 2.453, 2.672], [7.822, 8.57, 4.985], [5.254, 5.136, 4.138], [2.922, 4.569, 6.248], [3.676, 6.879, 8.158], [8.345, 6.506, 0.477], [4.993, 9.479, 8.8], [2.066, 9.566, 8.595], [0.391, 4.437, 4.268], [7.695, 3.503, 5.442], [7.921, 9.143, 9.278], [9.701, 9.995, 6.837]]}}, "run_times": ["a learned potential's quench at 7 K/ps in LAMMPS, 4 melts to a run, 4 runs (399 to 402 atoms): 4,733 to 5,206 s each on 4 vCPUs (AMD EPYC).", "a learned potential's quench of 6 small cells in LAMMPS (80 atoms): 281 s on 4 vCPUs (AMD EPYC).", "r²SCAN relaxation, 6 runs (77 to 82 atoms): 11 to 20 s each on 16 vCPUs (AMD EPYC).", "r²SCAN single point, 6 runs (77 to 82 atoms): 5 to 7 s each on 16 vCPUs (AMD EPYC).", "HSE06 single point, 6 runs (77 to 82 atoms): 11 to 15 s each on 16 vCPUs (AMD EPYC)."]}